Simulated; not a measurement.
{"material": "F-43m AlAs(110) on F-43m Li₂AgSb(110)", "family": "junctions of semiconductors and insulators", "design": {"substrate": "Li2AgSb", "film": "AlAs", "fit": 1}, "method": "One abrupt interface between two stoichiometric slabs in vacuum, at 0 K, with the film strained to the substrate. Indices are on the axes of each space group's standard setting. Each crystal was relaxed beforehand in r²SCAN+rVV10 in VASP. The learned potential PET-MAD ranked its faces and endings, and with D3 chose the arrangement, and but for magnetic metals and some other magnets set the film's thinning and inner displacements and each slab's far face, which DFT holds as they are. r²SCAN+rVV10 in our DFT code (PAW, 480 eV, dipole correction) relaxed up to 6 Å on each side of the interface, and the same atoms of each slab alone, for up to three pairs of endings. The values are those of the pair with the highest work of separation less the cost of its two cuts, which is the potential's less what the bare slabs gain in DFT. Band edges are those of the unstrained bulk crystals in HSE06, plus any spin–orbit shift from r²SCAN in VASP, lined up by the atoms' potentials in each slab's middle, and followed to the interface along any field there.", "check_against_measurements": {"summary": "The valence offsets were compared with published measurements on 103 pairs, whatever face was measured, and the conduction offsets on 40, many of them derived from measured gaps. They were 0.91 and 0.93 eV off (root mean square). Half of the valence offsets were within 0.38 eV, but 19 missed by over 1 eV, and the worst by 3.9 eV. Sorted afterwards, those with a face that is said to be made neutral by a partly filled plane, or with a warning of a field, did no better than predicting no change, and those with a gap of over 6 eV were about 1.2 eV off. The work and the dipole are unchecked. About a fifth of the library was added after this comparison: most of its magnets, ordered alloys and semimetals, every crystal of over 24 atoms, and those with Pr, Nd or a noble gas.", "properties": {"valence offset": {"bar": "missed, with a mean error in a change of 0.92 eV, against a bar of 0.35 and 1.76 for predicting no change", "least_change_taken_as_resolved": "0.95 eV"}, "conduction offset": {"bar": "missed, with a mean error in a change of 0.70 eV, against a bar of 0.35 and 1.42 for predicting no change", "least_change_taken_as_resolved": "0.95 eV"}}}, "known_limit": "Our DFT code often warns that a k-mesh, which is shifted off Γ, lacks the crystal's symmetry. For 107 bulk crystals with that warning, the HSE06 gaps were within 0.1 eV of VASP's. Its effect on the slabs is untested.", "warnings": ["Nothing tests how far the two crystals would react in time, or whether this interface could be grown. Other faces, endings or oxygen contents can give very different values."], "substrate": {"formula": "Li2AgSb", "space_group": "F-43m", "lattice_lengths_A": [6.583, 6.583, 6.583], "face": "(110)", "cells_in_the_ending": 1, "outer_planes_before_relaxing": "Li₂AgSb, Li₂AgSb at 2.3 Å", "on_the_relaxed_bare_face": "each element's outermost atom lies at a depth of 0.0 Å for Sb, 0.1 Å for Li and 0.5 Å for Ag", "hse06_gap_eV": 0.67, "r2scan_rvv10_gap_without_spin_orbit_coupling_eV": 0.7, "spin_orbit_coupling_included": true, "bare_ionisation_energy_eV": 3.79, "bare_electron_affinity_eV": 3.12}, "film": {"formula": "AlAs", "space_group": "F-43m", "lattice_lengths_A": [5.667, 5.667, 5.667], "face": "(110)", "cells_in_the_ending": 1, "outer_planes_before_relaxing": "AlAs, AlAs at 2.0 Å", "on_the_relaxed_bare_face": "each element's outermost atom lies at a depth of 0.0 Å for As and 0.7 Å for Al", "note": "The lattice lengths are the unstrained crystal's, and the bare levels the strained film's.", "hse06_gap_eV": 1.98, "r2scan_rvv10_gap_without_spin_orbit_coupling_eV": 1.76, "spin_orbit_coupling_included": true, "bare_ionisation_energy_eV": 5.77, "bare_electron_affinity_eV": 3.79}, "fit": "4 cells of AlAs(110) on 3 of Li₂AgSb(110), with [1-10] along [1-1-2], in 91.9 Å² and 192 atoms; the film is strained by +0.6% and +0.6% in the plane and −0.3% along its normal", "values": {"valence_offset_eV": -1.55, "conduction_offset_eV": -0.23, "work_of_separation_J_per_m2": 0.76, "shortest_distance_across_A": 2.51, "interface_dipole_eV": 0.44, "alignment": "staggered (type II), with the lower conduction edge in AlAs and the higher valence edge in Li₂AgSb"}, "standard_errors": {}, "definitions": {"valence_offset_eV": "The film's valence edge less the substrate's.", "conduction_offset_eV": "The film's conduction edge less the substrate's.", "work_of_separation_J_per_m2": "The energy to part the interface into two relaxed slabs, with the film still strained.", "shortest_distance_across_A": "The shortest distance between an atom of the substrate and one of the film.", "interface_dipole_eV": "How far joining raises the film's levels against the substrate's, from where a common vacuum level puts them."}, "search": ["the learned potential PET-MAD, with D3's dispersion, relaxed 32 placings, and has a work of separation of 0.84 J/m² for this one", "Li₂AgSb ends, before relaxing and in one cell of its face, in Li₂AgSb, Li₂AgSb at 2.3 Å", "AlAs ends, before relaxing and in one cell of its face, in AlAs, AlAs at 2.0 Å"], "other_endings": [], "bonding": "shortest distance across 2.51 Å (As–Li, the film's atom first); contacts within 1.17 times their covalent radii and 0.7 Å of both atoms' shortest: As–Li 5.4 per nm² at 2.51–2.77 Å, Al–Ag 3.3 per nm² at 2.59–3.07 Å, As–Sb 1.1 per nm² at 2.69 Å, Al–Sb 2.2 per nm² at 2.71 Å, Al–Li 1.1 per nm² at 2.76 Å, As–Ag 2.2 per nm² at 2.82–2.92 Å", "structure": {"cell_A": [[4.655, 6.583, 0.0], [-9.31, 6.583, 0.0], [0.0, 0.0, 53.76]], "symbols": "Li Li Ag Sb Li Li Ag Sb Li Li Ag Sb Li Li Ag Sb Li Li Ag Sb Li Li Ag Sb Li Li Ag Sb Li Li Ag Sb Li Li Ag Sb Li Li Ag Sb Li Li Ag Sb Li Li Ag Sb Li Li Ag Sb Li Li Ag Sb Li Li Ag Sb Li Li Ag Sb Li Li Ag Sb Li Li Ag Sb Li Li Ag Sb Li Li Ag Sb Li Li Ag Sb Li Li Ag Sb Li Li Ag Sb Li Li Ag Sb Li Li Ag Sb Li Li Ag Sb Li Li Ag Sb Li Li Ag Sb Li Li Ag Sb Li Li Ag Sb Al As Al As Al As Al As Al As Al As Al As Al As Al As Al As Al As Al As Al As Al As Al As Al As Al As Al As Al As Al As Al As Al As Al As Al As Al As Al As Al As Al As Al As Al As Al As Al As Al As Al As Al As Al As", "substrate_atoms": 120, "positions_from_the_learned_potential_A": [[-2.33, 10.11, 7.21], [-4.65, 8.09, 7.45], [-2.33, 6.36, 7.55], [-4.65, 11.52, 7.12], [-4.65, 6.46, 9.57], [-2.33, 11.41, 9.7], [-4.66, 9.95, 9.54], [-2.33, 8.28, 9.53], [-2.33, 9.87, 11.9], [-4.65, 8.23, 11.9], [-2.33, 6.58, 11.9], [-4.65, 11.52, 11.9], [-4.65, 13.17, 14.23], [-2.33, 11.52, 14.23], [-4.65, 9.87, 14.23], [-2.33, 8.23, 14.23], [-2.33, 9.87, 16.56], [-4.65, 8.23, 16.56], [-2.33, 6.58, 16.56], [-4.65, 11.52, 16.56], [-4.65, 6.58, 18.89], [-2.33, 11.52, 18.89], [-4.65, 9.87, 18.89], [-2.33, 8.23, 18.89], [-2.33, 9.87, 21.21], [-4.65, 8.23, 21.21], [-2.33, 6.58, 21.21], [-4.65, 11.52, 21.21], [-4.65, 6.58, 23.54], [-2.33, 11.52, 23.54], [-4.65, 9.87, 23.54], [-2.33, 8.23, 23.54], [-2.23, 9.91, 25.78], [-4.73, 8.2, 26.02], [-2.33, 6.66, 25.98], [-4.65, 11.51, 25.91], [-4.67, 6.67, 28.85], [-7.04, 5.07, 28.11], [-4.72, 10.32, 28.51], [-2.58, 8.47, 28.27], [2.33, 3.53, 7.21], [0.0, 1.51, 7.45], [-6.98, 6.36, 7.55], [0.0, 4.94, 7.12], [-4.65, 13.04, 9.57], [2.33, 4.83, 9.7], [-0.0, 3.37, 9.54], [-6.98, 8.28, 9.53], [-6.98, 9.87, 11.9], [0.0, 1.65, 11.9], [-6.98, 6.58, 11.9], [0.0, 4.94, 11.9], [-0.0, 6.58, 14.23], [2.33, 4.94, 14.23], [0.0, 3.29, 14.23], [-6.98, 8.23, 14.23], [2.33, 3.29, 16.56], [0.0, 1.65, 16.56], [-6.98, 6.58, 16.56], [-0.0, 4.94, 16.56], [0.0, 0.0, 18.89], [2.33, 4.94, 18.89], [0.0, 3.29, 18.89], [-6.98, 8.23, 18.89], [2.33, 3.29, 21.21], [0.0, 1.65, 21.21], [-6.98, 6.58, 21.21], [0.0, 4.94, 21.21], [0.0, 0.0, 23.54], [2.33, 4.94, 23.54], [0.0, 3.29, 23.54], [-6.98, 8.23, 23.54], [2.35, 3.37, 25.78], [0.05, 1.72, 25.94], [-7.02, 6.5, 25.71], [-0.08, 4.89, 25.92], [-0.11, 0.25, 28.31], [2.05, 4.95, 28.07], [-0.37, 3.4, 28.62], [-6.86, 8.22, 27.9], [-2.33, 3.53, 7.21], [0.0, 8.09, 7.45], [2.33, 6.36, 7.55], [-4.65, 4.94, 7.12], [0.0, 6.46, 9.57], [-2.33, 4.83, 9.7], [-4.66, 3.37, 9.54], [-2.33, 1.7, 9.53], [-2.33, 3.29, 11.9], [0.0, 8.23, 11.9], [2.33, 6.58, 11.9], [-4.65, 4.94, 11.9], [-4.65, 6.58, 14.23], [-2.33, 4.94, 14.23], [0.0, 9.87, 14.23], [2.33, 8.23, 14.23], [-2.33, 3.29, 16.56], [0.0, 8.23, 16.56], [2.33, 6.58, 16.56], [-4.65, 4.94, 16.56], [0.0, 6.58, 18.89], [-2.33, 4.94, 18.89], [-0.0, 9.87, 18.89], [2.33, 8.23, 18.89], [-2.33, 3.29, 21.21], [0.0, 8.23, 21.21], [2.33, 6.58, 21.21], [-4.65, 4.94, 21.21], [0.0, 6.58, 23.54], [-2.33, 4.94, 23.54], [0.0, 9.87, 23.54], [2.33, 8.23, 23.54], [-2.45, 3.21, 25.79], [0.03, 8.05, 25.89], [2.31, 6.5, 25.77], [-4.64, 5.03, 25.79], [-0.31, 6.46, 28.35], [-2.61, 4.66, 27.99], [-0.23, 9.87, 27.87], [2.05, 8.15, 28.1], [0.21, 8.73, 45.96], [0.43, 1.17, 46.64], [-0.59, 1.9, 44.54], [1.74, 7.65, 44.43], [0.55, 8.5, 42.43], [0.54, 1.09, 42.47], [-0.6, 1.9, 40.45], [1.73, 7.66, 40.45], [0.56, 8.49, 38.46], [0.57, 1.08, 38.46], [-0.6, 1.9, 36.46], [1.73, 7.66, 36.46], [0.51, 8.51, 34.5], [0.62, 1.04, 34.52], [-0.66, 1.89, 32.65], [1.69, 7.7, 32.52], [0.74, 8.61, 30.44], [0.32, 1.11, 30.63], [-4.45, 12.03, 45.96], [-4.22, 4.46, 46.64], [-5.25, 5.19, 44.54], [-2.92, 10.94, 44.43], [-4.11, 11.79, 42.43], [-4.11, 4.38, 42.47], [-5.26, 5.19, 40.45], [-2.93, 10.95, 40.45], [-4.1, 11.78, 38.46], [-4.09, 4.37, 38.46], [-5.26, 5.19, 36.46], [-2.93, 10.95, 36.46], [-4.06, 11.75, 34.46], [-4.12, 4.39, 34.43], [-5.21, 5.21, 32.38], [-2.86, 10.91, 32.43], [-4.33, 11.83, 30.71], [-4.05, 4.5, 30.33], [-2.12, 5.44, 45.96], [2.76, 4.46, 46.64], [1.74, 5.19, 44.54], [-0.59, 4.36, 44.43], [-1.78, 5.2, 42.43], [2.87, 4.38, 42.47], [1.72, 5.19, 40.45], [-0.6, 4.37, 40.45], [-1.77, 5.19, 38.46], [2.89, 4.37, 38.46], [1.72, 5.19, 36.46], [-0.6, 4.37, 36.46], [-1.81, 5.2, 34.51], [2.93, 4.36, 34.47], [1.7, 5.25, 32.56], [-0.58, 4.34, 32.59], [-1.55, 4.94, 30.45], [2.67, 4.45, 30.46], [-6.77, 8.73, 45.96], [-1.89, 7.75, 46.64], [-2.92, 8.48, 44.54], [-5.24, 7.65, 44.43], [-6.43, 8.5, 42.43], [-1.78, 7.68, 42.47], [-2.93, 8.49, 40.45], [-5.25, 7.66, 40.45], [-6.42, 8.49, 38.46], [-1.76, 7.66, 38.46], [-2.93, 8.49, 36.46], [-5.25, 7.66, 36.46], [-6.38, 8.48, 34.43], [-1.79, 7.66, 34.45], [-2.91, 8.45, 32.42], [-5.24, 7.67, 32.33], [-6.74, 8.58, 30.57], [-1.53, 7.52, 30.53]], "relaxed_positions_A": [[-2.33, 10.11, 7.21], [-4.65, 8.09, 7.45], [-2.33, 6.36, 7.55], [-4.65, 11.52, 7.12], [-4.65, 6.46, 9.57], [-2.33, 11.41, 9.7], [-4.66, 9.95, 9.54], [-2.33, 8.28, 9.53], [-2.33, 9.87, 11.9], [-4.65, 8.23, 11.9], [-2.33, 6.58, 11.9], [-4.65, 11.52, 11.9], [-4.65, 13.17, 14.23], [-2.33, 11.52, 14.23], [-4.65, 9.87, 14.23], [-2.33, 8.23, 14.23], [-2.33, 9.87, 16.56], [-4.65, 8.23, 16.56], [-2.33, 6.58, 16.56], [-4.65, 11.52, 16.56], [-4.65, 6.58, 18.89], [-2.33, 11.52, 18.89], [-4.65, 9.87, 18.89], [-2.33, 8.23, 18.89], [-2.33, 9.87, 21.21], [-4.65, 8.23, 21.21], [-2.33, 6.58, 21.21], [-4.65, 11.52, 21.21], [-4.65, 6.58, 23.54], [-2.33, 11.52, 23.54], [-4.65, 9.87, 23.54], [-2.33, 8.23, 23.54], [-2.22, 9.9, 25.78], [-4.73, 8.15, 26.03], [-2.29, 6.71, 25.96], [-4.61, 11.51, 25.96], [-4.72, 6.73, 28.97], [-7.04, 5.06, 28.05], [-4.82, 10.17, 28.44], [-2.59, 8.46, 28.37], [2.33, 3.53, 7.21], [0.0, 1.51, 7.45], [-6.98, 6.36, 7.55], [0.0, 4.94, 7.12], [-4.65, 13.04, 9.57], [2.33, 4.83, 9.7], [-0.0, 3.37, 9.54], [-6.98, 8.28, 9.53], [-6.98, 9.87, 11.9], [0.0, 1.65, 11.9], [-6.98, 6.58, 11.9], [0.0, 4.94, 11.9], [0.0, 6.58, 14.23], [2.33, 4.94, 14.23], [0.0, 3.29, 14.23], [-6.98, 8.23, 14.23], [2.33, 3.29, 16.56], [0.0, 1.65, 16.56], [-6.98, 6.58, 16.56], [0.0, 4.94, 16.56], [0.0, 0.0, 18.89], [2.33, 4.94, 18.89], [0.0, 3.29, 18.89], [-6.98, 8.23, 18.89], [2.33, 3.29, 21.21], [0.0, 1.65, 21.21], [-6.98, 6.58, 21.21], [0.0, 4.94, 21.21], [0.0, 0.0, 23.54], [2.33, 4.94, 23.54], [0.0, 3.29, 23.54], [-6.98, 8.23, 23.54], [2.41, 3.38, 25.82], [0.1, 1.73, 25.92], [-6.96, 6.48, 25.68], [-0.04, 4.91, 25.87], [-0.18, 0.3, 28.34], [1.93, 5.0, 28.15], [-0.55, 3.61, 28.46], [-6.91, 8.18, 27.92], [-2.33, 3.53, 7.21], [0.0, 8.09, 7.45], [2.33, 6.36, 7.55], [-4.65, 4.94, 7.12], [0.0, 6.46, 9.57], [-2.33, 4.83, 9.7], [-4.66, 3.37, 9.54], [-2.33, 1.7, 9.53], [-2.33, 3.29, 11.9], [0.0, 8.23, 11.9], [2.33, 6.58, 11.9], [-4.65, 4.94, 11.9], [-4.65, 6.58, 14.23], [-2.33, 4.94, 14.23], [0.0, 9.87, 14.23], [2.33, 8.23, 14.23], [-2.33, 3.29, 16.56], [0.0, 8.23, 16.56], [2.33, 6.58, 16.56], [-4.65, 4.94, 16.56], [0.0, 6.58, 18.89], [-2.33, 4.94, 18.89], [0.0, 9.87, 18.89], [2.33, 8.23, 18.89], [-2.33, 3.29, 21.21], [0.0, 8.23, 21.21], [2.33, 6.58, 21.21], [-4.65, 4.94, 21.21], [0.0, 6.58, 23.54], [-2.33, 4.94, 23.54], [0.0, 9.87, 23.54], [2.33, 8.23, 23.54], [-2.37, 3.24, 25.84], [0.1, 8.09, 25.82], [2.37, 6.5, 25.79], [-4.6, 5.01, 25.79], [-0.38, 6.52, 28.28], [-2.77, 4.83, 28.0], [-0.27, 9.84, 27.88], [2.02, 8.15, 28.14], [0.24, 8.7, 46.04], [0.47, 1.14, 46.72], [-0.56, 1.87, 44.61], [1.78, 7.62, 44.51], [0.58, 8.47, 42.51], [0.58, 1.06, 42.55], [-0.57, 1.87, 40.53], [1.77, 7.63, 40.53], [0.59, 8.46, 38.53], [0.6, 1.05, 38.53], [-0.57, 1.87, 36.54], [1.77, 7.63, 36.54], [0.54, 8.48, 34.56], [0.65, 1.02, 34.6], [-0.63, 1.83, 32.7], [1.7, 7.68, 32.58], [0.76, 8.61, 30.49], [0.34, 0.99, 30.69], [-4.41, 12.0, 46.04], [-4.18, 4.43, 46.72], [-5.21, 5.16, 44.61], [-2.88, 10.91, 44.51], [-4.07, 11.76, 42.51], [-4.07, 4.35, 42.55], [-5.22, 5.16, 40.53], [-2.89, 10.92, 40.53], [-4.06, 11.75, 38.53], [-4.05, 4.34, 38.53], [-5.22, 5.16, 36.54], [-2.89, 10.92, 36.54], [-4.03, 11.73, 34.54], [-4.08, 4.36, 34.51], [-5.17, 5.19, 32.44], [-2.82, 10.84, 32.54], [-4.39, 11.8, 31.01], [-4.05, 4.5, 30.38], [-2.08, 5.41, 46.04], [2.8, 4.43, 46.72], [1.77, 5.16, 44.61], [-0.55, 4.33, 44.51], [-1.74, 5.17, 42.51], [2.91, 4.35, 42.55], [1.76, 5.16, 40.53], [-0.56, 4.34, 40.53], [-1.73, 5.16, 38.53], [2.93, 4.34, 38.53], [1.76, 5.16, 36.54], [-0.56, 4.34, 36.54], [-1.75, 5.16, 34.55], [2.95, 4.35, 34.53], [1.73, 5.22, 32.58], [-0.55, 4.3, 32.61], [-1.52, 4.94, 30.46], [2.72, 4.38, 30.49], [-6.74, 8.7, 46.04], [-1.86, 7.72, 46.72], [-2.88, 8.45, 44.61], [-5.21, 7.62, 44.51], [-6.4, 8.47, 42.51], [-1.75, 7.65, 42.55], [-2.9, 8.46, 40.53], [-5.22, 7.63, 40.53], [-6.39, 8.46, 38.53], [-1.73, 7.63, 38.53], [-2.9, 8.46, 36.54], [-5.22, 7.63, 36.54], [-6.35, 8.46, 34.49], [-1.76, 7.61, 34.54], [-2.87, 8.4, 32.49], [-5.23, 7.65, 32.4], [-6.75, 8.51, 30.6], [-1.48, 7.51, 30.62]], "largest_force_eV_per_A": 0.062}, "run_times": ["structure search with the learned potential PET-MAD and D3 (192 atoms): 191 s on 16 vCPUs (AMD EPYC).", "r²SCAN+rVV10 potentials and edges of a bulk crystal in our DFT code, 2 runs (2 to 4 atoms): 4 to 6 s each on 16 vCPUs (AMD EPYC).", "HSE06 band edges of a bulk crystal in our DFT code, 2 runs (2 to 4 atoms): 6 to 9 s each on 16 vCPUs (AMD EPYC).", "r²SCAN+rVV10 relaxation of a slab in our DFT code, 3 runs (72 to 192 atoms): 34 to 645 s each on 16 vCPUs (AMD EPYC, Intel Xeon).", "r²SCAN+rVV10 single point of a slab in our DFT code, 3 runs (72 to 192 atoms): 40 to 288 s each on 16 vCPUs (AMD EPYC, Intel Xeon)."]}